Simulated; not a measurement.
{"series": "Local modes of Si_Zr–H_i in monoclinic ZrO₂, by charge", "what_changes": "the charge", "about": "These values are gathered from the members' own records, and the series may have further members that aren't given here. A pair of members is compared in the methods that have both. The methods disagree on it if two put it in opposite orders, each by more than any stated margin, and it's otherwise too close to tell if one is within that margin. Signs are counted likewise. A percentage is null where the mean size is within the margin. Agreement between methods doesn't show that they're right.", "quantities": [{"quantity": "the harmonic wavenumber of the highest local vibrational mode of the defect's light atoms and their neighbours, in cm⁻¹", "methods_and_checks": ["Plane-wave PAW DFT in VASP, by finite displacements, in cells of 64 to 224 sites. Each method relaxes the defect itself, on one fixed lattice. A mode counts as local only outside the host's phonon bands, so a defect with none may still vibrate faster than one whose mode lies in a gap between them. Another method's value is for the mode that is highest in r²SCAN, though it may not be that method's own highest. It's r²SCAN's value times their ratio, which may be from a smaller cell or fewer k-points. A small v is a vacancy. For modes of H, r²SCAN passed a check against 43 measured lines, mostly stretches, in Si, Ge, III–V and II–VI compounds and oxides. Taking the anharmonic fundamental where one is given, it was 3.3% off on average and 12% at worst, and its changes between defects in one host were 15% off, with the right sign in all 61 that were over 3%. Ten of those stretches have only a harmonic value, which was 5% too high on average. With the same anharmonic shifts, HSE06 was about 4% off (mostly too high), PBEsol 6% (mostly too low) and RPBE 3%."], "members": [{"member": "-1", "note": "In r²SCAN it lies 235% above the host's phonon bands. The light atom with the largest share is H (97%), which is nearest to Si at 1.40 Å.", "r²SCAN": 2700.0, "HSE06": 2696.0, "PBEsol": 2562.0, "RPBE": 2654.0}, {"member": "+1", "note": "In r²SCAN it lies 305% above the host's phonon bands. The light atom with the largest share is H (94%), which is nearest to O at 0.99 Å.", "r²SCAN": 3266.0, "HSE06": 3362.0, "PBEsol": 3038.0, "RPBE": 3172.0}], "agreement": {"margin": 10.0, "all methods": {"on_each_member's_sign": {"agree": 2, "disagree": 0}, "on_each_pair's_order": {"agree": 1, "disagree": 0}}, "HSE06 against r²SCAN": {"on_each_member's_sign": {"agree": 2, "disagree": 0}, "on_each_pair's_order": {"agree": 1, "disagree": 0}, "mean_difference": 46.0, "mean_absolute_difference_as_percent_of_the_mean_size": 1.7, "mean_absolute_difference_in_changes_between_members_as_percent_of_their_mean_size": 17.7}, "PBEsol against r²SCAN": {"on_each_member's_sign": {"agree": 2, "disagree": 0}, "on_each_pair's_order": {"agree": 1, "disagree": 0}, "mean_difference": -183.0, "mean_absolute_difference_as_percent_of_the_mean_size": 6.1, "mean_absolute_difference_in_changes_between_members_as_percent_of_their_mean_size": 15.9}, "RPBE against r²SCAN": {"on_each_member's_sign": {"agree": 2, "disagree": 0}, "on_each_pair's_order": {"agree": 1, "disagree": 0}, "mean_difference": -70.0, "mean_absolute_difference_as_percent_of_the_mean_size": 2.3, "mean_absolute_difference_in_changes_between_members_as_percent_of_their_mean_size": 8.5}}}]}